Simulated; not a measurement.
{"formula": "Ba3Ca3Mn2N8", "space_group": "P2_12_12_1", "property": "magnetic ground state among collinear orders", "method": {"name": "r²SCAN", "program": "dft", "known_error": "On insulators without a U in our tests, it told rightly whether a magnet has a net moment or is an antiferromagnet in 124 of 135, missed measured ordered moments by 0.4 μB on average, and gave an order to 9 of 22 that really have none. Its competing phases and elements may have used any of our builds. Put on one zero, their energies agreed within 0.13 meV per atom in nine of ten, but about one magnetic run in fifty ended in another state."}, "notes": ["The moments are spins alone, and a site's is that within a sphere whose radius is about 0.4 of its atom's shortest bond.", "A label such as Mn1 counts that element's sites, in the structure's order."], "caution": "Some of these results are doubtful; see the notes after them.", "structure": {"cell": {"a": 9.343, "b": 9.996, "c": 11.41}, "sites": [["Ba", "4a", 0.0701, 0.005, 0.3668], ["Ba", "4a", 0.0741, 0.5142, 0.6289], ["Ba", "4a", 0.1228, 0.7227, 0.8951], ["Ca", "4a", 0.142, 0.2105, 0.1143], ["Ca", "4a", 0.209, 0.6264, 0.3553], ["Ca", "4a", 0.2188, 0.1304, 0.6476], ["Mn", "4a", 0.0369, 0.845, 0.6279], ["Mn", "4a", 0.0425, 0.3465, 0.3606], ["N", "4a", 0.0546, 0.9805, 0.086], ["N", "4a", 0.0671, 0.4652, 0.9344], ["N", "4a", 0.0726, 0.7432, 0.216], ["N", "4a", 0.0742, 0.2425, 0.7904], ["N", "4a", 0.1229, 0.2606, 0.4754], ["N", "4a", 0.1246, 0.7562, 0.5189], ["N", "4a", 0.1651, 0.9114, 0.7214], ["N", "4a", 0.1722, 0.4018, 0.2626]], "relaxed_in": "r²SCAN", "starting_structure": "a guess, made by putting other elements into another crystal's structure, and relaxing or resizing it with learned potentials"}, "values": {"magnetic_order": "ferromagnetic", "kind_of_order_is_decided_in_this_method": true, "net_moment_μB_per_formula_unit": 2.0, "magnetisation_T": 0.087, "site_moments_μB": {"Mn1": 0.73, "Mn2": 0.86}, "list_of_orders": [{"order": "parallel spins", "energy_meV_per_magnetic_atom": 0}, {"order": "spins opposed in half of the Mn1–Mn2 pairs at 5.11 Å, half at 5.56 Å and none at 5.62 Å", "energy_meV_per_magnetic_atom": 8.8}, {"order": "spins opposed in all of the Mn1–Mn2 pairs at 5.11 Å, all at 5.56 Å and none at 5.62 Å", "energy_meV_per_magnetic_atom": 11.1}, {"order": "spins opposed in none of the Mn1–Mn2 pairs at 5.11 Å, none at 5.56 Å and all at 5.62 Å", "energy_meV_per_magnetic_atom": 15.1}]}, "ground_state": {"method": "r²SCAN", "program": "dft", "energy_above_hull_meV_per_atom": 0}, "notes_on_the_results": {"notes": ["By their coarse meshes of k-points, the list's energies can be several meV off.", "This is the lowest state found from 16 collinear starts. The list's distances and energies, per Mn, are from rougher runs with fewer k-points, on the structure relaxed from parallel spins. With the full k-points, and relaxed only where that promised a gain, the best other state lies 8.8 meV per Mn higher. The list leaves out further states, from +15.4 up.", "Calculated moments can open a gap as narrow as this crystal's in one that is really a metal, as r²SCAN's do in TaSe₂, though a real gap may also be wider."]}}